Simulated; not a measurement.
{"material": "P6₃/mmc PtSb(10-10) on C2/c Bi₂Se₃O₁₀(110)", "family": "metals on semiconductors and insulators", "design": {"substrate": "Bi2Se3O10", "film": "PtSb", "fit": 1}, "method": "One abrupt interface between two stoichiometric slabs in vacuum, at 0 K, with the film strained to the substrate. Indices are on the axes of each space group's standard setting. Each crystal was relaxed beforehand in r²SCAN+rVV10 in VASP. The learned potential PET-MAD ranked its faces and endings, and with D3 chose the arrangement, and but for magnetic metals and some other magnets set the film's thinning and inner displacements and each slab's far face, which DFT holds as they are. r²SCAN+rVV10 in our DFT code (PAW, 480 eV, dipole correction) relaxed up to 6 Å on each side of the interface, and the same atoms of each slab alone, for up to three pairs of endings. The values are those of the pair with the highest work of separation less the cost of its two cuts, which is the potential's less what the bare slabs gain in DFT. Band edges are those of the unstrained bulk crystals in HSE06, plus any spin–orbit shift, lined up by the atoms' potentials in each slab's middle, and followed to the interface along any field there. The spin–orbit shifts of Bi₂Se₃O₁₀ are HSE06's own, on that build. They're how far the whole zone's edges move, against the mean potential, when the coupling is turned on.", "check_against_measurements": {"summary": "The barriers were compared with published measurements on 249 pairs, whatever face was measured and with a pair's two barriers related by its measured gap, and were 0.45 eV off for electrons and 0.53 for holes (root mean square), with the largest misses on wide gaps. Their differences between two substrates under one metal beat predicting none, though for electrons only narrowly without the gaps of over 5 eV, but those between two metals on one substrate didn't: they were 0.44 eV off against 0.38, though 70% of those measured at 0.2 eV or more had the right sign. The works were compared with those of 62 pairs, mostly from liquid drops on ceramics or glass and then raised by 28% (the median by which the solid metals' calculated surface energies exceed their liquids' measured surface tensions), and were 0.76 J/m² too high on average, most of all on nitrides, SiC and diamond, and their differences were worse than predicting none (1.04 against 0.54 J/m²). The dipole is unchecked. Where two metals' barriers were calculated to differ by 0.65 eV or more, the measured difference was typically a third of that, so a ranking of metals is the calculation's, and may not hold in real contacts. The 25 electron barriers that were calculated at 0.6 eV or less, with 1.5 eV or more for holes, were 0.5 eV too low on average. About a fifth of the library was added after this comparison: most of its magnets, ordered alloys and semimetals, every crystal of over 24 atoms, and those with Pr, Nd or a noble gas. Eleven electron barriers with those metals, seven of them Cr's, were then 0.77 eV off, or 0.43 without Cr on BN, which was 2.2 eV too low. Three more were stopped unfinished.", "properties": {"electron barrier": {"bar": "missed, with an error in a change of substrate of 0.63 eV, against a bar of 0.40 and 1.31 for predicting no change", "least_change_taken_as_resolved": "0.65 eV"}, "hole barrier": {"bar": "missed, with an error in a change of substrate of 0.80 eV, against a bar of 0.40 and 1.71 for predicting no change", "least_change_taken_as_resolved": "0.8 eV"}}, "failed": {"a barrier's change between two metals on one substrate": "an error of 0.44 eV, against a bar of 0.40 and 0.38 for predicting no change", "work of separation": "an error in a change of 1.04 J/m², against a bar of 0.45 and 0.54 for predicting no change"}}, "known_limit": "Against measurements of liquid metals on crystals with a gap, this method's works of separation did worse than predicting no change. They are those of ideal, clean faces, and can be many times the measured ones, above all on diamond, SiC and nitrides. Our DFT code often warns that a k-mesh, which is shifted off Γ, lacks the crystal's symmetry. For 107 bulk crystals with that warning, the HSE06 gaps were within 0.1 eV of VASP's. Its effect on the slabs is untested.", "warnings": ["Only those faces of Bi₂Se₃O₁₀ that have small cells were tried, so it may have one of lower energy.", "Nothing tests how far the two crystals would react in time, or whether this interface could be grown. Other faces, endings or oxygen contents can give very different values."], "caution": "Some of these results are doubtful; see the notes after them.", "substrate": {"formula": "Bi2Se3O10", "space_group": "C2/c", "lattice_lengths_A": [15.754, 7.417, 8.029], "face": "(110)", "cells_in_the_ending": 1, "outer_planes_before_relaxing": "O, O at 0.3 Å, Se at 0.6 Å, O at 1.0 Å (the cut goes through a plane of O₂, and leaves it partly filled, with O)", "on_the_relaxed_bare_face": "each element's outermost atom lies at a depth of 0.0 Å for O, 0.4 Å for Se and 1.9 Å for Bi", "hse06_gap_eV": 4.45, "r2scan_rvv10_gap_without_spin_orbit_coupling_eV": 3.95, "spin_orbit_coupling_included": true, "bare_ionisation_energy_eV": 7.98, "bare_electron_affinity_eV": 3.53}, "film": {"formula": "PtSb", "space_group": "P6_3/mmc", "lattice_lengths_A": [4.16, 4.16, 5.52], "face": "(10-10)", "cells_in_the_ending": 1, "outer_planes_before_relaxing": "Sb, Pt₂ at 1.2 Å, Sb at 2.4 Å", "on_the_relaxed_bare_face": "each element's outermost atom lies at a depth of 0.0 Å for Sb and 1.3 Å for Pt", "note": "The lattice lengths are the unstrained crystal's, and the bare levels the strained film's.", "bare_work_function_eV": 4.61}, "fit": "6 cells of PtSb(10-10) on 2 of Bi₂Se₃O₁₀(110), with [2-42-3] along [1-12], in 131.0 Å² and 276 atoms; the film is strained by −0.2% and −4.7% in the plane and +2.8% along its normal", "values": {"electron_barrier_eV": 0.9, "hole_barrier_eV": 3.55, "work_of_separation_J_per_m2": 0.19, "shortest_distance_across_A": 2.61, "interface_dipole_eV": 0.18}, "standard_errors": {}, "definitions": {"electron_barrier_eV": "The substrate's conduction edge less the Fermi level.", "hole_barrier_eV": "The Fermi level less the substrate's valence edge.", "work_of_separation_J_per_m2": "The energy to part the interface into two relaxed slabs, with the film still strained.", "shortest_distance_across_A": "The shortest distance between an atom of the substrate and one of the film.", "interface_dipole_eV": "How far joining raises the film's levels against the substrate's, from where a common vacuum level puts them."}, "search": ["the learned potential PET-MAD, with D3's dispersion, relaxed 32 placings, and has a work of separation of 0.35 J/m² for this one", "Bi₂Se₃O₁₀ ends, before relaxing and in one cell of its face, in O, O at 0.3 Å, Se at 0.6 Å, O at 1.0 Å (the cut goes through a plane of O₂, and leaves it partly filled, with O)", "PtSb ends, before relaxing and in one cell of its face, in Sb, Pt₂ at 1.2 Å, Sb at 2.4 Å"], "other_endings": [], "bonding": "shortest distance across 2.61 Å (Sb–O, the film's atom first); contacts within 1.17 times their covalent radii and 0.7 Å of both atoms' shortest: none", "structure": {"cell_A": [[4.99, 8.159, 0.0], [-11.068, 8.159, 0.0], [0.0, 0.0, 50.4]], "symbols": "O O Se O Bi Se O O O O Se O O O Bi Bi O O O Se O O O O Se Bi O Se O O O O Se O Bi Se O O O O Se O O O Bi Bi O O O Se O O O O Se Bi O Se O O O O Se O Bi Se O O O O Se O O O Bi Bi O O O Se O O O O Se Bi O Se O O O O Se O Bi Se O O O O Se O O O Bi Bi O O O Se O O O O Se Bi O Se O O O O Se O Bi Se O O O O Se O O O Bi Bi O O O Se O O O O Se Bi O Se O O O O Se O Bi Se O O O O Se O O O Bi Bi O O O Se O O O O Se Bi O Se O O Sb Pt Pt Sb Sb Pt Pt Sb Sb Pt Pt Sb Sb Pt Pt Sb Sb Pt Pt Sb Sb Pt Pt Sb Sb Pt Pt Sb Sb Pt Pt Sb Sb Pt Pt Sb Sb Pt Pt Sb Sb Pt Pt Sb Sb Pt Pt Sb Sb Pt Pt Sb Sb Pt Pt Sb Sb Pt Pt Sb Sb Pt Pt Sb Sb Pt Pt Sb Sb Pt Pt Sb Sb Pt Pt Sb Sb Pt Pt Sb Sb Pt Pt Sb Sb Pt Pt Sb Sb Pt Pt Sb Sb Pt Pt Sb", "substrate_atoms": 180, "positions_from_the_learned_potential_A": [[-4.92, 12.13, 7.64], [0.62, 4.83, 8.26], [-0.94, 5.34, 8.06], [-7.79, 12.88, 8.91], [-6.05, 11.59, 9.51], [2.95, 6.4, 9.07], [-6.53, 8.93, 9.41], [-6.6, 15.15, 9.5], [-9.15, 8.04, 9.41], [-1.41, 5.19, 9.8], [-7.99, 8.96, 10.13], [-3.95, 10.49, 10.19], [-8.4, 10.56, 10.14], [2.06, 6.28, 10.55], [1.12, 4.25, 10.71], [-2.17, 6.79, 11.23], [-6.33, 12.92, 11.51], [-3.91, 8.29, 11.87], [-8.04, 8.4, 11.7], [-4.07, 9.92, 11.75], [-0.06, 5.46, 12.3], [0.16, 2.53, 12.57], [2.41, 4.17, 12.62], [-5.59, 10.17, 12.33], [-7.06, 12.59, 13.06], [1.8, 7.69, 13.14], [-7.16, 14.27, 13.58], [-0.03, 4.95, 13.97], [-1.82, 8.02, 13.98], [-1.69, 5.17, 14.29], [-7.43, 9.19, 14.3], [0.73, 6.35, 14.6], [-9.08, 9.42, 14.61], [-5.0, 8.26, 15.01], [-5.97, 14.82, 15.43], [-5.07, 9.92, 15.6], [-6.72, 12.39, 15.94], [-0.37, 1.88, 15.97], [1.61, 3.77, 16.18], [-9.01, 8.92, 16.31], [-8.09, 12.57, 16.85], [-1.12, 5.97, 16.89], [2.9, 6.05, 17.05], [-5.83, 9.61, 17.1], [1.08, 7.64, 17.35], [0.87, 1.93, 17.84], [4.74, 8.13, 18.09], [-0.95, 3.53, 18.14], [-8.0, 11.76, 18.3], [-1.03, 5.17, 18.34], [-8.14, 8.82, 18.89], [0.34, 5.8, 19.02], [2.32, 7.69, 19.23], [-5.44, 13.5, 19.25], [3.98, 7.81, 19.59], [-6.19, 11.07, 19.76], [-4.12, 9.48, 20.18], [-8.06, 8.32, 20.58], [1.22, 3.23, 20.59], [-9.72, 8.54, 20.9], [-7.43, 12.56, 20.9], [-7.3, 9.72, 21.21], [1.98, 4.63, 21.22], [-5.0, 11.63, 21.62], [0.13, 1.89, 21.98], [-5.04, 13.29, 22.12], [4.45, 7.55, 23.04], [-0.41, 5.27, 22.63], [1.71, 7.16, 22.88], [2.05, 4.14, 22.91], [2.96, 7.85, 23.69], [-9.16, 9.57, 23.6], [-5.12, 9.39, 23.61], [-5.81, 12.96, 23.66], [-6.9, 10.86, 23.86], [0.94, 5.27, 24.46], [-0.1, 3.3, 24.82], [-0.95, 6.96, 24.83], [2.9, 7.2, 25.22], [-9.03, 8.69, 24.99], [-8.0, 12.31, 25.35], [-7.63, 9.26, 25.64], [-5.65, 11.05, 25.72], [-10.34, 8.72, 25.98], [-1.01, 3.18, 26.26], [-5.93, 14.27, 25.54], [-1.0, 4.83, 26.73], [-7.84, 12.03, 27.07], [1.68, 4.59, 27.42], [-6.8, 13.3, 27.46], [-1.88, 3.97, 7.64], [-2.42, 12.99, 8.26], [-3.98, 13.5, 8.06], [-4.75, 4.72, 8.91], [-3.01, 3.43, 9.51], [-5.07, 6.4, 9.07], [1.5, 8.93, 9.41], [-3.56, 6.99, 9.5], [-1.12, 8.04, 9.41], [-4.44, 13.35, 9.8], [0.04, 8.96, 10.13], [-0.91, 2.33, 10.19], [-0.37, 10.56, 10.14], [-5.97, 6.28, 10.55], [-1.92, 12.41, 10.71], [-5.21, 14.95, 11.23], [-3.29, 4.76, 11.51], [4.12, 8.29, 11.87], [-0.01, 8.4, 11.7], [-1.03, 1.76, 11.75], [-3.09, 13.62, 12.3], [-2.88, 10.69, 12.57], [-5.62, 4.17, 12.62], [-2.55, 2.01, 12.33], [-4.02, 4.43, 13.06], [-6.23, 7.69, 13.14], [-4.12, 6.11, 13.58], [-3.07, 13.11, 13.97], [-9.84, 8.02, 13.98], [-4.73, 13.33, 14.29], [0.6, 9.19, 14.3], [-7.3, 6.35, 14.6], [-1.06, 9.42, 14.61], [3.03, 8.26, 15.01], [-2.93, 6.66, 15.43], [-2.03, 1.76, 15.6], [-3.68, 4.23, 15.94], [-3.41, 10.04, 15.97], [-1.43, 11.93, 16.18], [-0.98, 8.92, 16.31], [-5.05, 4.41, 16.85], [-4.16, 14.13, 16.89], [-5.13, 6.05, 17.05], [2.2, 9.61, 17.1], [-6.95, 7.64, 17.35], [-2.17, 10.09, 17.84], [-3.29, 8.13, 18.09], [-3.99, 11.68, 18.14], [0.03, 11.76, 18.3], [-4.07, 13.33, 18.34], [-0.11, 8.82, 18.89], [-7.69, 5.8, 19.02], [-5.71, 7.69, 19.23], [-2.4, 5.34, 19.25], [-4.05, 7.81, 19.59], [-3.15, 2.91, 19.76], [-1.08, 1.32, 20.18], [-0.03, 8.32, 20.58], [-1.82, 11.39, 20.59], [-1.69, 8.54, 20.9], [-4.39, 4.4, 20.9], [0.73, 9.72, 21.21], [-6.05, 4.63, 21.22], [-1.96, 3.47, 21.62], [-2.92, 10.02, 22.01], [-2.01, 5.14, 22.13], [-3.53, 7.57, 22.74], [-3.42, 13.44, 22.55], [-6.25, 7.05, 22.84], [-1.0, 12.24, 22.9], [-4.95, 7.74, 23.56], [-1.12, 9.38, 23.62], [2.87, 9.5, 23.69], [-2.87, 4.82, 23.62], [0.94, 10.83, 23.79], [-2.16, 13.42, 24.43], [-3.16, 11.38, 24.64], [-8.89, 7.09, 24.57], [-4.85, 7.07, 25.07], [-1.0, 8.61, 25.1], [-5.1, 4.03, 25.35], [0.49, 9.18, 25.57], [-2.66, 3.27, 25.72], [-2.21, 8.87, 26.14], [-4.03, 11.39, 26.12], [-2.88, 5.68, 25.71], [-4.14, 13.13, 26.18], [-0.35, 11.78, 27.04], [-1.8, 12.5, 27.27], [-4.2, 4.95, 27.56], [-1.31, 7.04, 42.76], [-2.74, 9.11, 41.49], [-0.07, 9.06, 41.49], [-3.81, 2.97, 40.35], [-1.4, 9.09, 39.13], [-2.83, 11.12, 37.89], [-0.15, 11.13, 37.89], [1.28, 9.09, 36.64], [-1.31, 7.05, 35.47], [-2.74, 9.1, 34.22], [-0.07, 9.08, 34.21], [-3.8, 2.97, 32.99], [-1.38, 9.1, 31.76], [-2.65, 7.13, 30.58], [0.01, 7.11, 30.58], [1.3, 9.08, 29.3], [-6.84, 11.12, 42.76], [2.79, 5.03, 41.49], [-5.6, 13.14, 41.49], [-9.34, 7.05, 40.35], [-6.94, 13.16, 39.13], [2.7, 7.05, 37.89], [-5.69, 15.21, 37.89], [-4.26, 13.17, 36.64], [-6.84, 11.13, 35.47], [2.8, 5.0, 34.21], [-5.6, 13.17, 34.22], [-9.35, 7.05, 32.97], [-6.92, 13.17, 31.77], [-8.18, 11.1, 30.58], [-5.5, 11.16, 30.6], [-4.23, 13.17, 29.38], [-1.49, 11.12, 42.76], [-2.92, 13.19, 41.49], [-5.24, 4.98, 41.49], [-3.99, 7.05, 40.35], [-6.57, 5.01, 39.13], [-8.0, 7.05, 37.89], [-5.32, 7.05, 37.89], [-3.9, 5.01, 36.64], [-1.49, 11.13, 35.47], [-2.92, 13.17, 34.23], [-5.24, 5.01, 34.22], [-3.99, 7.06, 32.99], [-6.61, 5.02, 31.78], [-2.84, 11.11, 30.6], [-0.17, 11.13, 30.59], [-3.86, 5.03, 29.62], [4.04, 7.04, 42.76], [2.61, 9.11, 41.49], [0.29, 0.9, 41.49], [1.55, 2.97, 40.35], [-1.04, 0.93, 39.13], [-2.47, 2.97, 37.89], [0.21, 2.97, 37.89], [-9.43, 9.09, 36.64], [4.04, 7.05, 35.47], [2.61, 9.08, 34.21], [0.29, 0.93, 34.22], [1.54, 2.96, 32.97], [-1.07, 0.9, 31.75], [2.7, 7.03, 30.56], [-5.69, 15.23, 30.59], [-9.42, 9.08, 29.32], [-6.66, 7.04, 42.76], [-8.09, 9.11, 41.49], [-5.42, 9.06, 41.49], [-4.17, 11.13, 40.35], [-6.76, 9.09, 39.13], [-8.19, 11.12, 37.89], [-5.51, 11.13, 37.89], [-4.08, 9.09, 36.64], [-6.66, 7.05, 35.47], [-8.09, 9.09, 34.22], [-5.42, 9.09, 34.22], [-4.17, 11.13, 32.97], [-6.76, 9.11, 31.76], [-8.01, 7.06, 30.61], [-5.34, 7.11, 30.63], [-4.1, 9.11, 29.32], [-1.13, 2.97, 42.76], [-2.56, 5.03, 41.49], [0.11, 4.98, 41.49], [1.37, 7.05, 40.35], [-1.22, 5.01, 39.13], [-2.65, 7.05, 37.89], [0.03, 7.05, 37.89], [1.46, 5.01, 36.64], [-1.13, 2.97, 35.47], [-2.56, 5.01, 34.23], [0.12, 5.01, 34.23], [1.36, 7.04, 32.96], [-1.21, 5.01, 31.8], [-2.47, 2.91, 30.61], [0.2, 2.9, 30.58], [1.38, 4.97, 29.48]], "relaxed_positions_A": [[-4.92, 12.13, 7.64], [0.62, 4.83, 8.26], [-0.94, 5.34, 8.06], [-7.79, 12.88, 8.91], [-6.05, 11.59, 9.51], [2.95, 6.4, 9.07], [-6.53, 8.93, 9.41], [-6.6, 15.15, 9.5], [-9.15, 8.04, 9.41], [-1.41, 5.19, 9.8], [-7.99, 8.96, 10.13], [-3.95, 10.49, 10.19], [-8.4, 10.56, 10.14], [2.06, 6.28, 10.55], [1.12, 4.25, 10.71], [-2.17, 6.79, 11.23], [-6.33, 12.92, 11.51], [-3.91, 8.29, 11.87], [-8.04, 8.4, 11.7], [-4.07, 9.92, 11.75], [-0.06, 5.46, 12.3], [0.16, 2.53, 12.57], [2.41, 4.17, 12.62], [-5.59, 10.17, 12.33], [-7.06, 12.59, 13.06], [1.8, 7.69, 13.14], [-7.16, 14.27, 13.58], [-0.03, 4.95, 13.97], [-1.82, 8.02, 13.98], [-1.69, 5.17, 14.29], [-7.43, 9.19, 14.3], [0.73, 6.35, 14.6], [-9.08, 9.42, 14.61], [-5.0, 8.26, 15.01], [-5.97, 14.82, 15.43], [-5.07, 9.92, 15.6], [-6.72, 12.39, 15.94], [-0.37, 1.88, 15.97], [1.61, 3.77, 16.18], [-9.01, 8.92, 16.31], [-8.09, 12.57, 16.85], [-1.12, 5.97, 16.89], [2.9, 6.05, 17.05], [-5.83, 9.61, 17.1], [1.08, 7.64, 17.35], [0.87, 1.93, 17.84], [4.74, 8.13, 18.09], [-0.95, 3.53, 18.14], [-8.0, 11.76, 18.3], [-1.03, 5.17, 18.34], [-8.14, 8.82, 18.89], [0.34, 5.8, 19.02], [2.32, 7.69, 19.23], [-5.44, 13.5, 19.25], [3.98, 7.81, 19.59], [-6.19, 11.07, 19.76], [-4.12, 9.48, 20.18], [-8.06, 8.32, 20.58], [1.22, 3.23, 20.59], [-9.72, 8.54, 20.9], [-7.43, 12.56, 20.9], [-7.3, 9.72, 21.21], [1.98, 4.63, 21.22], [-5.0, 11.63, 21.62], [0.16, 1.86, 22.06], [-5.06, 13.3, 22.17], [4.38, 7.61, 22.72], [-0.42, 5.3, 22.62], [1.65, 7.19, 22.79], [2.03, 4.11, 22.9], [2.97, 7.81, 23.54], [-9.13, 9.25, 23.47], [-5.16, 9.34, 23.32], [-5.76, 12.96, 23.72], [-6.85, 10.87, 23.98], [0.9, 5.24, 24.52], [-0.21, 3.29, 24.66], [-0.83, 6.98, 24.76], [2.99, 7.02, 25.0], [-9.16, 8.7, 25.04], [-7.53, 12.42, 25.45], [-7.96, 9.61, 25.72], [-5.5, 10.51, 25.69], [-10.61, 8.8, 25.76], [-1.04, 3.22, 26.17], [-6.07, 14.17, 25.88], [-0.99, 4.9, 26.5], [-7.99, 12.04, 27.17], [1.47, 4.18, 26.92], [-7.29, 13.53, 27.66], [-1.88, 3.97, 7.64], [-2.42, 12.99, 8.26], [-3.98, 13.5, 8.06], [-4.75, 4.72, 8.91], [-3.01, 3.43, 9.51], [-5.07, 6.4, 9.07], [1.5, 8.93, 9.41], [-3.56, 6.99, 9.5], [-1.12, 8.04, 9.41], [-4.44, 13.35, 9.8], [0.04, 8.96, 10.13], [-0.91, 2.33, 10.19], [-0.37, 10.56, 10.14], [-5.97, 6.28, 10.55], [-1.92, 12.41, 10.71], [-5.21, 14.95, 11.23], [-3.29, 4.76, 11.51], [4.12, 8.29, 11.87], [-0.01, 8.4, 11.7], [-1.03, 1.76, 11.75], [-3.09, 13.62, 12.3], [-2.88, 10.69, 12.57], [-5.62, 4.17, 12.62], [-2.55, 2.01, 12.33], [-4.02, 4.43, 13.06], [-6.23, 7.69, 13.14], [-4.12, 6.11, 13.58], [-3.07, 13.11, 13.97], [-9.84, 8.02, 13.98], [-4.73, 13.33, 14.29], [0.6, 9.19, 14.3], [-7.3, 6.35, 14.6], [-1.06, 9.42, 14.61], [3.03, 8.26, 15.01], [-2.93, 6.66, 15.43], [-2.03, 1.76, 15.6], [-3.68, 4.23, 15.94], [-3.41, 10.04, 15.97], [-1.43, 11.93, 16.18], [-0.98, 8.92, 16.31], [-5.05, 4.41, 16.85], [-4.16, 14.13, 16.89], [-5.13, 6.05, 17.05], [2.2, 9.61, 17.1], [-6.95, 7.64, 17.35], [-2.17, 10.09, 17.84], [-3.29, 8.13, 18.09], [-3.99, 11.68, 18.14], [0.03, 11.76, 18.3], [-4.07, 13.33, 18.34], [-0.11, 8.82, 18.89], [-7.69, 5.8, 19.02], [-5.71, 7.69, 19.23], [-2.4, 5.34, 19.25], [-4.05, 7.81, 19.59], [-3.15, 2.91, 19.76], [-1.08, 1.32, 20.18], [-0.03, 8.32, 20.58], [-1.82, 11.39, 20.59], [-1.69, 8.54, 20.9], [-4.39, 4.4, 20.9], [0.73, 9.72, 21.21], [-6.05, 4.63, 21.22], [-1.96, 3.47, 21.62], [-2.91, 10.04, 22.05], [-2.01, 5.14, 22.13], [-3.43, 7.57, 22.74], [-3.44, 13.52, 22.55], [-6.14, 6.94, 22.63], [-1.03, 12.22, 22.87], [-4.93, 7.71, 23.42], [-1.08, 9.39, 23.57], [2.89, 9.44, 23.75], [-2.88, 4.85, 23.62], [0.99, 10.87, 23.86], [-2.16, 13.36, 24.49], [-3.2, 11.4, 24.63], [-8.76, 7.1, 25.05], [-4.95, 7.09, 24.96], [-0.98, 8.61, 25.03], [-5.18, 3.98, 25.26], [0.43, 9.25, 25.61], [-2.72, 3.27, 25.72], [-2.29, 8.75, 25.98], [-4.02, 11.17, 26.15], [-2.92, 5.83, 25.7], [-4.45, 12.8, 26.43], [-0.38, 12.01, 27.04], [-1.88, 12.7, 27.05], [-4.3, 5.17, 27.35], [-1.25, 7.71, 43.12], [-2.68, 9.77, 41.85], [-0.01, 9.72, 41.85], [-3.74, 3.63, 40.7], [-1.34, 9.75, 39.49], [-2.77, 11.79, 38.25], [-0.09, 11.79, 38.25], [1.34, 9.75, 36.99], [-1.25, 7.71, 35.83], [-2.67, 9.76, 34.57], [0.0, 9.75, 34.6], [-3.74, 3.63, 33.36], [-1.33, 9.83, 32.13], [-2.58, 7.76, 31.05], [0.08, 7.83, 31.04], [1.39, 9.74, 29.73], [-6.78, 11.79, 43.12], [2.85, 5.69, 41.85], [-5.54, 13.8, 41.85], [-9.28, 7.71, 40.7], [-6.88, 13.83, 39.49], [2.76, 7.71, 38.25], [-5.63, 15.87, 38.25], [-4.2, 13.83, 36.99], [-6.78, 11.79, 35.83], [2.85, 5.66, 34.6], [-5.55, 13.83, 34.54], [-9.28, 7.71, 33.33], [-6.87, 13.8, 32.08], [-8.14, 11.73, 30.96], [-5.44, 11.82, 30.96], [-4.21, 13.85, 29.7], [-1.43, 11.79, 43.12], [-2.86, 13.85, 41.85], [-5.18, 5.64, 41.85], [-3.93, 7.71, 40.7], [-6.51, 5.67, 39.49], [-7.94, 7.71, 38.25], [-5.26, 7.71, 38.25], [-3.83, 5.67, 36.99], [-1.43, 11.79, 35.83], [-2.86, 13.82, 34.58], [-5.18, 5.67, 34.58], [-3.93, 7.71, 33.37], [-6.53, 5.7, 32.1], [-2.77, 11.79, 30.96], [-0.09, 11.89, 31.0], [-3.74, 5.7, 29.84], [4.1, 7.71, 43.12], [2.67, 9.77, 41.85], [0.35, 1.56, 41.85], [1.61, 3.63, 40.7], [-0.98, 1.59, 39.49], [-2.41, 3.63, 38.25], [0.27, 3.63, 38.25], [-9.37, 9.75, 36.99], [4.1, 7.71, 35.83], [2.68, 9.74, 34.58], [0.37, 1.6, 34.59], [1.61, 3.63, 33.33], [-0.97, 1.58, 32.11], [2.75, 7.63, 31.01], [-5.63, 15.9, 30.99], [-9.41, 9.75, 29.71], [-6.6, 7.71, 43.12], [-8.03, 9.77, 41.85], [-5.36, 9.72, 41.85], [-4.11, 11.79, 40.7], [-6.7, 9.75, 39.49], [-8.13, 11.79, 38.25], [-5.45, 11.79, 38.25], [-4.02, 9.75, 36.99], [-6.6, 7.71, 35.83], [-8.02, 9.75, 34.55], [-5.36, 9.75, 34.58], [-4.12, 11.79, 33.32], [-6.7, 9.77, 32.08], [-7.95, 7.69, 30.97], [-5.26, 7.77, 31.02], [-4.0, 9.76, 29.72], [-1.07, 3.63, 43.12], [-2.5, 5.69, 41.85], [0.17, 5.64, 41.85], [1.43, 7.71, 40.7], [-1.16, 5.67, 39.49], [-2.59, 7.71, 38.25], [0.09, 7.71, 38.25], [1.52, 5.67, 36.99], [-1.07, 3.63, 35.83], [-2.49, 5.66, 34.62], [0.17, 5.66, 34.56], [1.43, 7.7, 33.36], [-1.16, 5.7, 32.11], [-2.4, 3.57, 31.02], [0.27, 3.68, 31.0], [1.38, 5.74, 29.76]], "largest_force_eV_per_A": 0.048}, "notes_on_the_results": {"warnings": ["Bi₂Se₃O₁₀'s bare levels, and so the dipole, are those of its partly filled plane, and may be far from a real surface's. So may the line-up, where the crystals hardly bond.", "The comparison with measurements had no search of the whole zone, and took every spin–orbit shift from r²SCAN, so it doesn't test how the edges of Bi₂Se₃O₁₀ are found here."]}, "run_times": ["structure search with the learned potential PET-MAD and D3 (276 atoms): 865 s on 16 vCPUs (Intel Xeon).", "r²SCAN+rVV10 potentials and edges of a bulk crystal in our DFT code (30 atoms): 12 s on 16 vCPUs (AMD EPYC).", "HSE06 band edges of a bulk crystal in our DFT code (30 atoms): 10 s on 60 vCPUs (AMD EPYC).", "r²SCAN+rVV10 relaxation of a slab in our DFT code, 4 runs (96 to 276 atoms): 157 to 3,507 s each on 16 vCPUs (AMD EPYC, Intel Xeon).", "r²SCAN+rVV10 single point of a slab in our DFT code (276 atoms): 350 s on 60 vCPUs (Intel Xeon).", "r²SCAN+rVV10 single point of a slab in our DFT code, 2 runs (96 to 180 atoms): 167 to 201 s each on 16 vCPUs (AMD EPYC, Intel Xeon).", "HSE06 band edges of Bi₂Se₃O₁₀, at listed points and over the zone, in our DFT code (30 atoms): 31 s on 16 vCPUs (Intel Xeon).", "HSE06 band edges of Bi₂Se₃O₁₀ over the zone, without and with spin–orbit coupling, each started from r²SCAN, in our DFT code (30 atoms): 659 s on 16 vCPUs (Intel Xeon)."]}